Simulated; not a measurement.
{"series": "Adsorption of PH3 on NHx-ended nitrides", "what_changes": "the nitride", "about": "These values are gathered from the members' own records, and the series may have further members that aren't given here. A pair of members is compared in the methods that have both. The methods disagree on it if two put it in opposite orders, each by more than any stated margin, and it's otherwise too close to tell if one is within that margin. Signs are counted likewise. A percentage is null where the mean size is within the margin. Agreement between methods doesn't show that they're right.", "quantities": [{"quantity": "adsorption energy, in eV", "methods_and_checks": ["Plane-wave PAW DFT, with one adsorbate in a periodic slab's cell. A learned potential proposed the poses, r²SCAN+rVV10 relaxed the best, and the other functionals took its lowest structure, which they relaxed again on metals and left as it was elsewhere, so another form may be lower in them. Each value is for the lowest structure found in which the adsorbate stays whole, counted from the clean slab and the free adsorbate, and is negative for binding. A member that reacted in every start, or in effect in its lowest structure, is missing. Reactions weren't searched for and no barrier was calculated, so a member with no remark on a lower product may be only metastable too. Members can also differ in their cell, as each one's coverage shows, and unlike surfaces in their slab's thickness and in how fully they're ended."], "members": [{"member": "AlN(0001), with NH₂ on three in four of the top Al atoms and NH₃ on the rest", "note": "1.0 per nm²; no bond to the surface; its class is unchecked against measurements", "r²SCAN+rVV10": -0.22, "rev-vdW-DF2": -0.2, "RPBE-D3": -0.22, "HSE06-D3": -0.26, "ωB97M-V": -0.24}, {"member": "β-Si₃N₄(0001) with 6.0 NH₂ and 6.0 NH per nm²", "note": "0.7 per nm²; no bond to the surface; its class is unchecked against measurements", "r²SCAN+rVV10": -0.25, "rev-vdW-DF2": -0.21, "RPBE-D3": -0.24, "HSE06-D3": -0.3, "ωB97M-V": -0.26}, {"member": "TiN(111), with a full layer of NH in the places of the next N", "note": "1.1 per nm²; no bond to the surface; its class is unchecked against measurements", "r²SCAN+rVV10": -0.21, "rev-vdW-DF2": -0.2, "vdW-DF2": -0.21}, {"member": "GaN(0001), with NH₂ on three in four of the top Ga atoms and NH₃ on the rest", "note": "1.0 per nm²; no bond to the surface; its class is unchecked against measurements", "r²SCAN+rVV10": -0.23, "rev-vdW-DF2": -0.2, "RPBE-D3": -0.21, "HSE06-D3": -0.26, "ωB97M-V": -0.24}, {"member": "θ-TaN(0001), with a full layer of NH in the places of the next N", "note": "1.1 per nm²; no bond to the surface; its class is unchecked against measurements", "r²SCAN+rVV10": -0.22, "rev-vdW-DF2": -0.2, "vdW-DF2": -0.22}], "agreement": {"margin": 0.05, "all methods": {"on_each_member's_sign": {"agree": 5, "disagree": 0}, "on_each_pair's_order": {"agree": 0, "disagree": 0, "too_close_to_tell": 10}}, "rev-vdW-DF2 against r²SCAN+rVV10": {"on_each_member's_sign": {"agree": 5, "disagree": 0}, "on_each_pair's_order": {"agree": 0, "disagree": 0, "too_close_to_tell": 10}, "mean_difference": 0.024, "mean_absolute_difference_as_percent_of_the_mean_size": 10.6, "mean_absolute_difference_in_changes_between_members_as_percent_of_their_mean_size": null}, "RPBE-D3 against r²SCAN+rVV10": {"on_each_member's_sign": {"agree": 3, "disagree": 0}, "on_each_pair's_order": {"agree": 0, "disagree": 0, "too_close_to_tell": 3}, "mean_difference": 0.01, "mean_absolute_difference_as_percent_of_the_mean_size": 4.3, "mean_absolute_difference_in_changes_between_members_as_percent_of_their_mean_size": null}, "HSE06-D3 against r²SCAN+rVV10": {"on_each_member's_sign": {"agree": 3, "disagree": 0}, "on_each_pair's_order": {"agree": 0, "disagree": 0, "too_close_to_tell": 3}, "mean_difference": -0.04, "mean_absolute_difference_as_percent_of_the_mean_size": 17.1, "mean_absolute_difference_in_changes_between_members_as_percent_of_their_mean_size": null}, "ωB97M-V against r²SCAN+rVV10": {"on_each_member's_sign": {"agree": 3, "disagree": 0}, "on_each_pair's_order": {"agree": 0, "disagree": 0, "too_close_to_tell": 3}, "mean_difference": -0.0133, "mean_absolute_difference_as_percent_of_the_mean_size": 5.7, "mean_absolute_difference_in_changes_between_members_as_percent_of_their_mean_size": null}, "vdW-DF2 against r²SCAN+rVV10": {"on_each_member's_sign": {"agree": 2, "disagree": 0}, "on_each_pair's_order": {"agree": 0, "disagree": 0, "too_close_to_tell": 1}, "mean_difference": 0.0, "mean_absolute_difference_as_percent_of_the_mean_size": 0.0, "mean_absolute_difference_in_changes_between_members_as_percent_of_their_mean_size": null}}}]}